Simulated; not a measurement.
{"material": "R-3m CuGaO₂(01-12) on Fm-3m MgO(100)", "family": "junctions of semiconductors and insulators", "design": {"substrate": "MgO", "film": "CuGaO2", "fit": 1}, "method": "One abrupt interface between two stoichiometric slabs in vacuum, at 0 K, with the film strained to the substrate. Indices are on the axes of each space group's standard setting. Each crystal was relaxed beforehand in r²SCAN+rVV10 in VASP. The learned potential PET-MAD ranked its faces and endings, and with D3 chose the arrangement, and but for magnetic metals and some other magnets set the film's thinning and inner displacements and each slab's far face, which DFT holds as they are. r²SCAN+rVV10 in our DFT code (PAW, 480 eV, dipole correction) relaxed up to 6 Å on each side of the interface, and the same atoms of each slab alone, for up to three pairs of endings. The values are those of the pair with the highest work of separation less the cost of its two cuts, which is the potential's less what the bare slabs gain in DFT. Band edges are those of the unstrained bulk crystals in HSE06, plus any spin–orbit shift from r²SCAN in VASP, lined up by the atoms' potentials in each slab's middle, and followed to the interface along any field there.", "check_against_measurements": {"summary": "The valence offsets were compared with published measurements on 103 pairs, whatever face was measured, and the conduction offsets on 40, many of them derived from measured gaps. They were 0.91 and 0.93 eV off (root mean square). Half of the valence offsets were within 0.38 eV, but 19 missed by over 1 eV, and the worst by 3.9 eV. Sorted afterwards, those with a face that is said to be made neutral by a partly filled plane, or with a warning of a field, did no better than predicting no change, and those with a gap of over 6 eV were about 1.2 eV off. The work and the dipole are unchecked. About a fifth of the library was added after this comparison: most of its magnets, ordered alloys and semimetals, every crystal of over 24 atoms, and those with Pr, Nd or a noble gas.", "properties": {"valence offset": {"bar": "missed, with a mean error in a change of 0.92 eV, against a bar of 0.35 and 1.76 for predicting no change", "least_change_taken_as_resolved": "0.95 eV"}, "conduction offset": {"bar": "missed, with a mean error in a change of 0.70 eV, against a bar of 0.35 and 1.42 for predicting no change", "least_change_taken_as_resolved": "0.95 eV"}}}, "known_limit": "Our DFT code often warns that a k-mesh, which is shifted off Γ, lacks the crystal's symmetry. For 107 bulk crystals with that warning, the HSE06 gaps were within 0.1 eV of VASP's. Its effect on the slabs is untested.", "warnings": ["Nothing tests how far the two crystals would react in time, or whether this interface could be grown. Other faces, endings or oxygen contents can give very different values."], "substrate": {"formula": "MgO", "space_group": "Fm-3m", "lattice_lengths_A": [4.185, 4.185, 4.185], "face": "(100)", "cells_in_the_ending": 1, "outer_planes_before_relaxing": "MgO, MgO at 2.1 Å", "on_the_relaxed_bare_face": "each element's outermost atom lies at a depth of 0.0 Å for O and 0.0 Å for Mg", "hse06_gap_eV": 6.69, "r2scan_rvv10_gap_without_spin_orbit_coupling_eV": 5.78, "spin_orbit_coupling_included": false, "bare_ionisation_energy_eV": 6.32, "bare_electron_affinity_eV": -0.37}, "film": {"formula": "CuGaO2", "space_group": "R-3m", "lattice_lengths_A": [2.96, 2.96, 17.18], "face": "(01-12)", "cells_in_the_ending": 1, "outer_planes_before_relaxing": "O, CuGa at 0.5 Å, O at 1.1 Å, O at 2.5 Å", "on_the_relaxed_bare_face": "each element's outermost atom lies at a depth of 0.0 Å for O, 0.6 Å for Cu and 0.6 Å for Ga", "note": "The lattice lengths are the unstrained crystal's, and the bare levels the strained film's.", "hse06_gap_eV": 2.44, "r2scan_rvv10_gap_without_spin_orbit_coupling_eV": 1.27, "spin_orbit_coupling_included": true, "bare_ionisation_energy_eV": 5.98, "bare_electron_affinity_eV": 3.54}, "fit": "1 cell of CuGaO₂(01-12) on 2 of MgO(100), with [2-1-10] along [011], in 17.5 Å² and 72 atoms; the film is strained by +0.0% and −1.0% in the plane and +0.7% along its normal", "values": {"valence_offset_eV": 2.12, "conduction_offset_eV": -2.13, "work_of_separation_J_per_m2": 1.54, "shortest_distance_across_A": 1.98, "interface_dipole_eV": 1.78, "alignment": "straddling (type I), with the lower conduction edge in CuGaO₂ and the higher valence edge in CuGaO₂"}, "standard_errors": {}, "definitions": {"valence_offset_eV": "The film's valence edge less the substrate's.", "conduction_offset_eV": "The film's conduction edge less the substrate's.", "work_of_separation_J_per_m2": "The energy to part the interface into two relaxed slabs, with the film still strained.", "shortest_distance_across_A": "The shortest distance between an atom of the substrate and one of the film.", "interface_dipole_eV": "How far joining raises the film's levels against the substrate's, from where a common vacuum level puts them."}, "search": ["the learned potential PET-MAD, with D3's dispersion, relaxed 32 placings, and has a work of separation of 1.65 J/m² for this one", "MgO ends, before relaxing and in one cell of its face, in MgO, MgO at 2.1 Å", "CuGaO₂ ends, before relaxing and in one cell of its face, in O, CuGa at 0.5 Å, O at 1.1 Å, O at 2.5 Å"], "other_endings": [], "bonding": "shortest distance across 1.98 Å (O–Mg, the film's atom first); contacts within 1.17 times their covalent radii and 0.7 Å of both atoms' shortest: O–Mg 5.7 per nm² at 1.98 Å, Ga–O 5.7 per nm² at 2.12 Å, Cu–Mg 5.7 per nm² at 2.93 Å", "structure": {"cell_A": [[2.959, 0.0, 0.0], [0.0, 5.918, 0.0], [0.0, 0.0, 53.76]], "symbols": "Mg O Mg O Mg O Mg O Mg O Mg O Mg O Mg O Mg O Mg O Mg O Mg O Mg O Mg O Mg O Mg O Mg O Mg O O Cu Ga O O Cu Ga O O Cu Ga O O Cu Ga O O Cu Ga O O Cu Ga O O Cu Ga O O Cu Ga O O Cu Ga O", "substrate_atoms": 36, "positions_from_the_learned_potential_A": [[2.96, 5.92, 7.24], [1.48, 1.48, 7.22], [1.48, 1.48, 9.33], [2.96, 5.92, 9.34], [2.96, 2.96, 11.42], [1.48, 1.48, 11.44], [1.48, 1.48, 13.52], [0.0, 2.96, 13.52], [0.0, 0.0, 15.61], [1.48, 1.48, 15.61], [1.48, 1.48, 17.7], [2.96, 0.0, 17.7], [0.0, 5.91, 19.8], [1.48, 1.48, 19.79], [1.48, 1.47, 21.88], [0.0, 5.9, 21.87], [0.0, 0.05, 24.01], [1.48, 1.45, 23.89], [2.96, 2.96, 7.24], [1.48, 4.44, 7.22], [1.48, 4.44, 9.33], [2.96, 2.96, 9.34], [2.96, 5.92, 11.42], [1.48, 4.44, 11.44], [1.48, 4.44, 13.52], [2.96, 5.92, 13.52], [0.0, 2.96, 15.61], [1.48, 4.44, 15.61], [1.48, 4.44, 17.7], [2.96, 2.96, 17.7], [0.0, 2.97, 19.81], [1.48, 4.44, 19.78], [1.48, 4.45, 21.91], [0.0, 2.98, 21.89], [0.0, 2.88, 23.98], [1.48, 4.5, 24.1], [0.0, 5.38, 46.54], [0.0, 1.22, 45.95], [1.48, 4.38, 45.93], [0.0, 3.03, 45.53], [1.48, 4.66, 44.01], [1.48, 0.5, 43.49], [0.0, 3.44, 43.56], [1.48, 2.26, 43.0], [0.0, 3.95, 41.62], [0.0, 5.72, 41.08], [1.48, 2.76, 41.08], [0.0, 1.56, 40.54], [1.48, 3.23, 39.14], [1.48, 4.99, 38.6], [0.0, 2.03, 38.6], [1.48, 0.83, 38.06], [0.0, 2.5, 36.67], [0.0, 4.26, 36.13], [1.48, 1.3, 36.13], [0.0, 0.11, 35.59], [1.48, 1.78, 34.19], [1.48, 3.54, 33.65], [0.0, 0.58, 33.65], [1.48, 5.3, 33.11], [0.0, 1.05, 31.72], [0.0, 2.81, 31.18], [1.48, 5.77, 31.18], [0.0, 4.58, 30.64], [1.48, 0.34, 29.24], [1.49, 2.12, 28.75], [0.0, 5.05, 28.71], [1.48, 3.89, 28.21], [0.0, 5.49, 26.64], [0.01, 1.39, 26.63], [1.48, 4.22, 26.23], [0.0, 3.07, 25.94]], "relaxed_positions_A": [[2.96, 5.92, 7.24], [1.48, 1.48, 7.22], [1.48, 1.48, 9.33], [2.96, 5.92, 9.34], [2.96, 2.96, 11.42], [1.48, 1.48, 11.44], [1.48, 1.48, 13.52], [0.0, 2.96, 13.52], [0.0, 0.0, 15.61], [1.48, 1.48, 15.61], [1.48, 1.48, 17.7], [2.96, 0.0, 17.7], [0.0, 5.91, 19.8], [1.48, 1.48, 19.81], [1.48, 1.48, 21.89], [0.0, 5.9, 21.89], [0.0, 0.06, 24.01], [1.48, 1.46, 23.91], [2.96, 2.96, 7.24], [1.48, 4.44, 7.22], [1.48, 4.44, 9.33], [2.96, 2.96, 9.34], [2.96, 5.92, 11.42], [1.48, 4.44, 11.44], [1.48, 4.44, 13.52], [2.96, 5.92, 13.52], [0.0, 2.96, 15.61], [1.48, 4.44, 15.61], [1.48, 4.44, 17.7], [2.96, 2.96, 17.7], [0.0, 2.97, 19.8], [1.48, 4.44, 19.8], [1.48, 4.45, 21.91], [0.0, 2.99, 21.91], [0.0, 2.89, 24.01], [1.48, 4.51, 24.16], [0.0, 5.36, 46.57], [0.0, 1.2, 45.99], [1.48, 4.36, 45.96], [0.0, 3.01, 45.57], [1.48, 4.63, 44.05], [1.48, 0.48, 43.53], [0.0, 3.42, 43.59], [1.48, 2.24, 43.03], [0.0, 3.93, 41.65], [0.0, 5.69, 41.11], [1.48, 2.73, 41.11], [0.0, 1.54, 40.57], [1.48, 3.21, 39.18], [1.48, 4.97, 38.63], [0.0, 2.01, 38.64], [1.48, 0.81, 38.1], [0.0, 2.48, 36.7], [0.0, 4.24, 36.16], [1.48, 1.28, 36.16], [0.0, 0.09, 35.62], [1.48, 1.75, 34.23], [1.48, 3.52, 33.69], [0.0, 0.56, 33.69], [1.48, 5.28, 33.15], [0.0, 1.03, 31.75], [0.0, 2.79, 31.21], [1.48, 5.75, 31.21], [0.0, 4.55, 30.68], [1.48, 0.31, 29.28], [1.48, 2.09, 28.8], [0.0, 5.02, 28.75], [1.48, 3.85, 28.26], [0.0, 5.46, 26.73], [0.0, 1.36, 26.63], [1.48, 4.21, 26.27], [0.0, 3.05, 25.98]], "largest_force_eV_per_A": 0.063}, "run_times": ["structure search with the learned potential PET-MAD and D3 (72 atoms): 120 s on 16 vCPUs (AMD EPYC).", "r²SCAN+rVV10 potentials and edges of a bulk crystal in our DFT code, 2 runs (2 to 4 atoms): 4 to 6 s each on 16 vCPUs (AMD EPYC, Intel Xeon).", "HSE06 band edges of a bulk crystal in our DFT code, 2 runs (2 to 4 atoms): 4 to 13 s each on 16 vCPUs (AMD EPYC, Intel Xeon).", "r²SCAN+rVV10 relaxation of a slab in our DFT code, 3 runs (36 to 72 atoms): 31 to 605 s each on 16 vCPUs (AMD EPYC, Intel Xeon).", "r²SCAN+rVV10 single point of a slab in our DFT code, 3 runs (36 to 72 atoms): 9 to 93 s each on 16 vCPUs (AMD EPYC)."]}